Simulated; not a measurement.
{"reaction": "Ru(PhEt) + HCl → RuH(PhEt)Cl", "what": "Oxidative addition in the gas: the metal inserts into the Cl–H bond of HCl.", "abbreviations": {"PhEt": "ethylbenzene, C8H10"}, "about": "One reaction of two uncharged molecules in the gas. The first is a precursor for atomic layer or chemical vapour deposition, a fragment of one or the product of its earlier exchanges, and the other a co-reactant, etchant, by-product or radical that it may meet. Such reactions run where doses overlap, and are only analogues of those on a surface. The reaction was listed by rule, so the same pair may react faster in another way, and its molecules may never have been made. Each is taken as a monomer, though some, such as BH3 and many of Al's, dimerise. Formulas show which atoms are joined, and no multiple bonds.", "method": {"program": "PySCF 2.15.1, in Gaussian basis sets with density fitting. Elements beyond Kr have scalar-relativistic core potentials, and lighter ones no relativity.", "search": "The learned potential OrbMol-v2 searched each molecule's shapes, conformers and spins. It sought the path from random guesses with the bonds half made, and by drawing the free molecules together, and followed each saddle down on both sides. Isomers of one complex are taken to interconvert freely.", "structures": "The lowest few forms of each molecule and the lowest path's saddles were relaxed in ωB97X-D3(BJ), in def2-TZVP with def2-SVP on C and H. So were that path's intermediates, and the reactants' complex and the deepest one where the potential binds them by over 34 kJ/mol, in one whole spin. That functional also gave the harmonic vibrations (by finite differences), the dipoles, the Mayer bond orders and the Hirshfeld charges, whose free atoms are spherical, spin-restricted Hartree–Fock ones. A structure that is marked as repeated is ωB97X-V's instead, as are its vibrations.", "energies": "Single points on those structures in def2-TZVPD, with no counterpoise correction. ωB97M-V is the main method, and each molecule has the spin that is lowest in it. Open shells are unrestricted, and so is a singlet saddle, pair's complex or molecule with a partly filled d shell, where ωB97X-D3(BJ) finds that lower. Those states were tested for stability only in that functional, from which the others start. The d⁰ molecules of Cr, Ru and Os were tested too, unless a doubt says otherwise, but are taken as open shells only where all four functionals prefer that by 8 kJ/mol or more, since exact exchange favours it. Other singlet molecules are restricted and untested. r²SCAN has no exact exchange, and usually puts barriers too low. Spin–orbit coupling is left out, but for the levels of free O, OH and halogen atoms, which are from separate first-order PBE0 runs in our DFT code.", "thermal_terms": "Ideal gases at 1 bar, of rigid rotors with unscaled harmonic vibrations, each in one conformer. The entropy of modes under about 100 cm⁻¹ is damped by Grimme's formula. All the methods share these terms.", "rates": "Transition-state theory from the free reactants over each saddle, with Eckart's tunnelling. That is in series with their meeting, as hard spheres 5 Å across, and with the products' parting, by detailed balance with such a meeting (or for a single product, with its falling apart at kT/h). They're forward rates, in the limit of high pressure, with any complex in a steady state. An error of 10 kJ/mol changes one eightfold at 300 °C. The shared entropies' error can be tenfold too, and isn't in the spread."}, "known_errors": ["Against measurements on small molecules, ωB97M-V missed three of our five marks. Its reaction enthalpies are off by 7 kJ/mol on average (8%) in 27 cases with no transition metal, which passed, and by 20 (24%) in 14 with one, which missed. Its 16 rates of abstraction are off threefold on average, which passed. Its 12 other rates are off twentyfold, and their changes between like cases by 106%, which missed. The worst are its only two of transition metals: Ti(NMe2)4 with NH3 is ten million times too slow, for no known reason, and Fe(CO)4 with H2, which changes spin, 20,000 times too fast. Its 20 activation energies are off by 7 kJ/mol (42%), which missed. In that order CCSD(T), which lacks that Ti case, is off by 6%, 16%, elevenfold, eightfold and 21%. Four more cases have no calculated rate. Nearly all the rates are of silanes and germanes, and none is of Mo, W, Ru, Rh or Ir, nor of an exchange between centres, a silylation, an addition to an oxo or a transfer of O.", "In 47 random cases with a rate, most of them small, a separate search from other random starts gave one over ten times higher in 1 (2%), by 300,000 times, and over ten times lower in 2.", "DFT refines only the potential's lowest saddle for a stage, unless that fails. "], "molecules": {"Ru(PhEt)": {"repeated": "So it was repeated in ωB97X-V, which gave any structure and vibrations here. ", "spin": "triplet", "other_spins_over_it_kJ_mol": {"singlet, as one determinant that mixes spins (⟨S²⟩ is 1.01 in ωB97M-V), so the pure spin's gap can be twice this": {"ωB97M-V": 33.5, "PW6B95-D3(BJ)": 30.1, "PBE0-D3(BJ)": 32.8, "r²SCAN-D4": 36.8}}, "charges_e": ["Ru +0.20"], "dipole_D": 0.59, "symmetry_number": 1}, "HCl": {"spin": "singlet", "reacting_bonds": ["Cl–H 1.28 Å, order 0.99"], "charges_e": ["Cl -0.13"], "dipole_D": 1.26, "symmetry_number": 1}, "RuH(PhEt)Cl": {"spin": "singlet", "reacting_bonds": ["Ru–Cl 2.28 Å, order 0.87", "Ru–H 1.60 Å, order 0.92"], "charges_e": ["Ru +0.32"], "dipole_D": 6.15, "symmetry_number": 1}}, "the_parted_bond_in_the_product": "Cl–H 2.73 Å, order 0.00", "reaction_enthalpy_at_298_K_kJ_mol": {"ωB97M-V": -230.0, "PW6B95-D3(BJ)": -232.9, "PBE0-D3(BJ)": -233.6, "r²SCAN-D4": -263.2, "range": "33.2 kJ/mol, 14% of their mean size", "signs": "agree"}, "of_which_zero_point_kJ_mol": 13.2, "reaction_entropy_at_298_K_J_mol_K": -156.4, "ωB97M-V_reaction_free_energy_at_1_bar_kJ_mol": {"100 °C": -171.1, "200 °C": -154.8, "300 °C": -138.3, "400 °C": -121.9}, "paths": [{"whole_spin": "singlet", "tries": 88, "path": "The lowest found. A lower one may exist.", "stages": [{"no_barrier": "On the potential the free reactants can fall together into the product with no barrier. ωB97X-D3(BJ) single points at 22 places on that approach, from +48 to -246 kJ/mol over those molecules in their lowest spins, show none over 4 kJ/mol, though one between two of them wouldn't show, and that functional and basis tend to bind more than ωB97M-V does."}]}, {"whole_spin": "triplet", "tries": 88, "path": "The lowest found. A lower one may exist.", "stages": [{"no_barrier": "On the potential the free reactants can fall together into the product with no barrier. ωB97X-D3(BJ) single points at 23 places on that approach, from -2 to -185 kJ/mol over those molecules in their lowest spins, show none over 4 kJ/mol, though one between two of them wouldn't show, and that functional and basis tend to bind more than ωB97M-V does."}], "lowest_complexes_found": [{"what": "the reactants' complex", "enthalpy_over_the_free_reactants_at_298_K_kJ_mol": {"ωB97M-V": -43.3, "PW6B95-D3(BJ)": -42.7, "PBE0-D3(BJ)": -46.9, "r²SCAN-D4": -58.2, "range": "15.5 kJ/mol, 32% of their mean size", "signs": "agree"}, "entropy_at_298_K_J_mol_K": -117.6, "parting": ["Cl–H 1.29 Å, order 0.94"], "forming": ["Ru–Cl 2.47 Å, order 0.36", "Ru–H 3.12 Å, order 0.00"], "charge_on_the_first_reactants_atoms_e": -0.15, "spin_on_them": 1.92}]}], "rates": {"whole_spin": "singlet", "no_saddle": "The methods enter only by the reaction's free energy, so their agreement says nothing of the rate's error.", "°C": [100, 200, 300, 400], "log10_rate_constant_cm3_per_molecule_and_s": {"hard spheres": [-9.4, -9.4, -9.3, -9.3]}, "ωB97M-V_log10_chance_per_collision": [0.0, 0.0, 0.0, 0.0], "ωB97M-V_limited_at_300_°C_by": "the reactants' meeting, so this is only a ceiling, and the need to line up can make the real rate far lower"}, "doubts": ["A single product has to lose its energy in collisions, so at a reactor's low pressure the rate can be far lower, or the product may fall apart in another way.", "Some of these results are doubtful; see the notes after them."], "notes_on_the_results": {"doubts": ["The rate is the singlet path's, which the reactants in their lowest spins can reach only by a change of spin. That crossing wasn't calculated, and can make it far slower."]}, "run_times": ["search over shapes, conformers and spins, with the learned potential OrbMol-v2, 3 runs (2 to 21 atoms): 10 to 181 s each on 4 vCPUs (AMD EPYC).", "ωB97X-D3(BJ) relaxations and vibrations, and single points in four functionals, in PySCF, 2 runs (19 to 21 atoms): 2,868 to 3,535 s each on 16 vCPUs (AMD EPYC, Intel Xeon).", "ωB97X-D3(BJ) relaxations and vibrations, and single points in four functionals, in PySCF (2 atoms): 8 s on 4 vCPUs (AMD EPYC).", "search for a reaction's path, with the learned potential OrbMol-v2, 2 runs (21 atoms): 239 to 565 s each on 16 vCPUs (AMD EPYC, Intel Xeon).", "ωB97X-D3(BJ) single points along a path, in PySCF, 2 runs (21 atoms): 1,139 to 1,746 s each on 8 vCPUs (AMD EPYC).", "ωB97X-D3(BJ) relaxation of a complex, its vibrations, and single points in four functionals, in PySCF (21 atoms): 3,678 s on 8 vCPUs (AMD EPYC).", "ωB97X-V relaxations and vibrations, and single points in four functionals, in PySCF (19 atoms): 1,352 s on 32 vCPUs (AMD EPYC)."]}